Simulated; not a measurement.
{"property": "nucleation of a metal on a surface: a small cluster, flat against heaped", "metal": "Ir", "atoms": 3, "substrate": "TiN(111), with a full layer of NH in the places of the next N", "series": ["Ir clusters on TiN(111), with a full layer of NH in the places of the next N, by the number of atoms", "Clusters of 3 atoms on TiN(111), with a full layer of NH in the places of the next N, by the metal", "Clusters of 3 Ir atoms, by the substrate"], "slab": "The slab was cut from the bulk crystal, with 7 atomic layers, of which 4 are Ti. The lowest 3 are held at the bulk's places. A held layer of O covers its back. Its cell has 120 atoms. The full, ordered layer is an idealised ending.", "method": "Plane-wave PAW DFT, with a dipole correction, a 3×3 k-mesh and 0.15 eV of Gaussian smearing, from which the energies are extrapolated to none. r²SCAN+rVV10 (cutoff 570 eV) chose the structures. RPBE (510 eV) and PBEsol (510 eV) relaxed those again wherever they give a value, with no wider search. All are on r²SCAN+rVV10's lattice. In the DFT code each final energy had a search for lower electronic states with collinear spins, which doesn't try every magnetic order. There is no spin–orbit, zero-point or thermal term, and no vibrations were calculated. The free atom is in each method's lowest state, which needn't be the real atom's.", "search": "The learned potentials PET-MAD-S v1.6.0 and PET-OMat-S v1.0.0 (with D3) and a third one relaxed 434 random, grown and altered starts, some of them as deep as the lone adatom, and any that split or came within 4.3 Å of its periodic image was dropped. r²SCAN+rVV10 at 450 eV on a 2×2 k-mesh shifted off Γ began to relax 23 of their low structures, and went on with 8, of which 5 had the full settings. A potential also chose some of the relaxations' steps, but every structure here ends on DFT's own forces (at most 0.06 eV/Å, or 0.08 in the other relaxed methods). The lone adatom was relaxed from a structure that another search had found.", "definitions": "A cluster is heaped if an atom sits on top of others, or stands over 1.2 Å above one and clearly further from the slab, so an upright one counts. Any other is called flat, and can be tilted, puckered or even three-dimensional. Either may be a saddle. One under which a bond of the slab has parted counts apart, as reacted. Reactions, alloying and defects weren't searched for. But for their difference, the energies are of the lower of flat and heaped, and a positive binding is a gain.", "known_errors": "This method missed our own marks against measurements. In r²SCAN+rVV10, dimers' binding on metals had a median error of 47% (0.09 eV; always guessing the measured median gives 34%), too strong in 6 of 14, with the right sign in 10 of 11 changes over 0.1 eV. Lone atoms' binding, nearly all on metals, had a median error of 26% (0.53 eV; always guessing the measured median gives 15%), too strong in 21 of 26, with the right sign in 48 of 62 changes over 0.1 eV. Whether the flat cluster of six is the lower gave the observed wetting in 50 of 59 pairs, and wrongly said 'wets' in 9 and 'does not wet' in 0, while guessing that metals alone are wetted gets 50. No nitride, silica or passivated face was among these. A search of twice the effort from another seed, on 25 random pairs of this sort, ended over 0.1 eV lower for 8 of 129 structures and as much higher for 1 (by at most 1.2 eV, or 11% of that one's binding against free atoms). It found 6 forms that the first hadn't, and missed 3. With a denser mesh (and a metal one layer thicker) or a wider sheet, the binding per atom of 12 clusters of four against free atoms moved by at most 0.09 eV (2%). Heaped less flat moved by at most 0.11 eV (10% of its mean size), but for one case whose new search missed the lowest heap, by 2.0 eV.", "doubts": ["Some of these results are doubtful; see the notes after them."], "note": "Its flat form's atoms differ in height by 0.9 Å, so that form isn't a level layer.", "energies_eV": {"heaped less flat, for the whole cluster (positive if flat is lower)": {"r²SCAN+rVV10": -1.33, "RPBE": -0.71, "PBEsol": -1.49}, "binding per atom, against lone adatoms": {"r²SCAN+rVV10": 0.9, "RPBE": 0.87, "PBEsol": 0.37}, "binding of the last atom, against a lone adatom": {"r²SCAN+rVV10": 1.82, "RPBE": 1.37, "PBEsol": 1.13}, "energy per atom over the bulk metal": {"r²SCAN+rVV10": 3.68, "RPBE": 3.29, "PBEsol": 3.58}, "binding per atom, against free atoms": {"r²SCAN+rVV10": 3.9, "RPBE": 3.24, "PBEsol": 4.8}}, "agreement_on_the_sign": {"heaped less flat, for the whole cluster (positive if flat is lower)": "all 3 methods agree", "binding per atom, against lone adatoms": "all 3 methods agree"}, "reacted_over_the_lowest_intact_in_r²SCAN+rVV10_eV": -4.0, "structures_in_r²SCAN+rVV10": {"surface_cell_ang": [[10.35, 0.0], [-5.17, 8.96]], "flat": {"shape": "planar", "raised_atoms": 0, "distances_between_neighbours_ang": [2.22, 2.22], "each_atom's_nearest_in_the_slab_ang": ["H 2.19, H 2.28", "N 1.98", "H 2.19, H 2.29"], "heights_over_the_clean_slab's_highest_atom_but_H_ang": [2.84, 1.91, 2.84], "largest_move_of_a_slab_atom_but_H_ang": 0.23, "bader_charge_e": -0.35, "atoms'_Hirshfeld_moments_muB": [-0.6, 0.0, 0.6], "moment_of_the_cell_muB": 0.0, "work_function_eV": 4.51, "binding_within_the_cluster_lifted_off_and_frozen_eV": 7.65, "binding_of_that_frozen_cluster_to_the_slab_eV": 2.71, "distance_to_its_periodic_image_ang": 7.2, "atoms_from_its_middle_ang": ["Ir -1.64 -1.11 0.31", "Ir -0.14 0.25 -0.62", "Ir 1.78 0.86 0.31"], "nearest_slab_atoms_ang": ["N -0.62 1.08 -2.35", "H 2.23 -0.28 -1.51", "H -0.87 -2.07 -1.51", "H -2.89 -0.58 -1.52", "H 1.95 2.21 -1.52", "H -1.10 1.92 -1.99", "Ti 0.28 -0.49 -3.37", "N -0.62 -2.04 -2.54", "N 2.08 -0.48 -2.54", "H -3.11 -3.39 -1.53", "H 4.50 1.00 -1.53", "N -3.16 -0.50 -2.55", "N 2.02 2.49 -2.55"]}, "heaped": {"shape": "planar", "raised_atoms": 1, "distances_between_neighbours_ang": [2.33, 2.46, 2.51], "each_atom's_nearest_in_the_slab_ang": ["N 2.09, H 2.34", "N 2.03, N 2.04, N 2.13", "H 3.28"], "heights_over_the_clean_slab's_highest_atom_but_H_ang": [2.01, 1.02, 3.43], "largest_move_of_a_slab_atom_but_H_ang": 0.21, "bader_charge_e": 0.11, "atoms'_Hirshfeld_moments_muB": [0.8, 0.3, 1.6], "moment_of_the_cell_muB": 2.9, "work_function_eV": 4.05, "binding_within_the_cluster_lifted_off_and_frozen_eV": 7.78, "binding_of_that_frozen_cluster_to_the_slab_eV": 3.91, "distance_to_its_periodic_image_ang": 8.1, "atoms_from_its_middle_ang": ["Ir -0.70 1.19 -0.14", "Ir 0.54 -0.75 -1.13", "Ir 0.16 -0.44 1.28"], "nearest_slab_atoms_ang": ["N 1.63 0.69 -2.07", "N -1.25 -0.98 -2.08", "N -1.16 2.15 -1.95", "N 1.52 -2.43 -2.00", "H -1.30 3.04 -1.46", "H -1.86 -0.95 -1.25", "H 1.90 1.25 -1.25", "Ti -0.25 0.64 -3.13", "H 1.84 -2.97 -1.20", "Ti 2.36 -0.88 -3.13", "Ti -0.25 -2.39 -3.13", "H -3.59 0.62 -1.15", "N 0.61 -0.86 -4.40", "H 1.42 3.54 -1.15"]}, "reacted": {"shape": "planar", "distances_between_neighbours_ang": [2.6, 2.6, 2.6], "each_atom's_nearest_in_the_slab_ang": ["N 2.04, N 2.04, N 2.07", "N 2.04, N 2.04, N 2.07", "N 2.04, N 2.04, N 2.07"], "heights_over_the_clean_slab's_highest_atom_but_H_ang": [0.76, 0.76, 0.76], "slab_bonds_parted": {"N–Ti": 3}, "largest_move_of_a_slab_atom_but_H_ang": 0.87, "bader_charge_e": 0.53, "atoms'_Hirshfeld_moments_muB": [0.0, 0.0, 0.0], "moment_of_the_cell_muB": 0.0, "work_function_eV": 2.94, "distance_to_its_periodic_image_ang": 8.2, "atoms_from_its_middle_ang": ["Ir 0.75 1.30 0.00", "Ir -1.50 0.00 0.00", "Ir 0.75 -1.30 0.00"], "nearest_slab_atoms_ang": ["N -1.16 -2.01 -0.13", "N 2.32 0.00 -0.14", "N -1.16 2.01 -0.14", "N 1.74 3.02 -0.60", "N 1.74 -3.02 -0.60", "N -3.48 0.00 -0.60", "Ti 0.00 0.00 -2.06", "H -4.07 0.00 0.24", "H 2.04 -3.52 0.24", "H 2.03 3.52 0.24", "Ti -2.58 -1.56 -1.76", "Ti -0.06 -3.01 -1.76", "Ti 2.64 -1.45 -1.76", "Ti -0.06 3.01 -1.76", "Ti 2.64 1.45 -1.76", "Ti -2.58 1.56 -1.76", "H -1.53 -2.65 0.56", "H 3.06 0.00 0.56", "H -1.53 2.65 0.56", "N 0.87 -1.50 -3.09", "N -1.73 0.00 -3.09", "N 0.87 1.50 -3.09"]}}, "lone_adatom": {"binding_against_the_free_atom_eV": {"r²SCAN+rVV10": 3.0, "RPBE": 2.36, "PBEsol": 4.43}, "in_r²SCAN+rVV10": {"each_atom's_nearest_in_the_slab_ang": ["N 1.96, N 1.96, N 1.96"], "heights_over_the_clean_slab's_highest_atom_but_H_ang": [0.71], "largest_move_of_a_slab_atom_but_H_ang": 0.29, "bader_charge_e": 0.27, "atoms'_Hirshfeld_moments_muB": [0.0], "moment_of_the_cell_muB": 0.0, "work_function_eV": 2.74}}, "free_atom's_unpaired_electrons": {"r²SCAN+rVV10": 3.0, "RPBE": 3.0, "PBEsol": 3.0}, "bulk_metal_cohesive_energy_eV": {"r²SCAN+rVV10": 7.58, "RPBE": 6.53, "PBEsol": 8.38}, "clean_slab_in_r²SCAN+rVV10": {"work_function_eV": 2.51}, "other_runs": "Those of the lone adatom, the clean slab and the other references are in this pair's record of two atoms, and each smaller cluster's in its own.", "notes_on_the_results": {"doubts": ["With 3 atoms a structure that is over 1 eV lower counts as reacted only because it stretches a bond by under 0.3 Å past our limit. So energies that use that size rest on that limit, and can jump between sizes or metals.", "With 1, 2 and 3 Ir a reacted structure lies lower in r²SCAN+rVV10, so the intact ones that the energies use are only metastable."]}, "run_times": ["relaxations with a learned potential, and not DFT, 4 runs (123 atoms): 1 to 15 s each on one shared H100.", "search for a cluster's structures on the learned potential PET-MAD-S v1.6.0 (123 atoms): 540 s on 8 vCPUs (AMD EPYC).", "search for a cluster's structures on the learned potential PET-OMat-S v1.0.0 (123 atoms): 357 s on 8 vCPUs (Intel Xeon).", "r²SCAN+rVV10 points of a first look at a cluster, in the DFT code, 13 runs (123 atoms): 82 to 287 s each on 16 vCPUs (AMD EPYC).", "r²SCAN+rVV10 points of a first look at a cluster (first steps chosen on PET-MAD-S v1.6.0, corrected to them), in the DFT code, 4 runs (123 atoms): 103 to 269 s each on 16 vCPUs (AMD EPYC).", "r²SCAN+rVV10 points of a first look at a cluster (first steps chosen on PET-OMat-S v1.0.0, corrected to them), in the DFT code, 6 runs (123 atoms): 107 to 271 s each on 16 vCPUs (AMD EPYC, Intel Xeon).", "r²SCAN+rVV10 points that relax a cluster (first steps chosen on PET-MAD-S v1.6.0, corrected to them), in the DFT code, 2 runs (123 atoms): 216 to 350 s each on 16 vCPUs (AMD EPYC).", "r²SCAN+rVV10 points that relax a cluster (first steps chosen on PET-OMat-S v1.0.0, corrected to them), in the DFT code (123 atoms): 367 s on 16 vCPUs (AMD EPYC).", "r²SCAN+rVV10 points that relax a cluster, with the search for lower states, in the DFT code (123 atoms): 694 s on 32 vCPUs (AMD EPYC).", "r²SCAN+rVV10 points that relax a cluster, with the search for lower states (first steps chosen on PET-OMat-S v1.0.0, corrected to them), in the DFT code, 2 runs (123 atoms): 470 to 494 s each on 32 vCPUs (AMD EPYC).", "r²SCAN+rVV10 points that relax a cluster, with the search for lower states (first steps chosen on PET-MAD-S v1.6.0, corrected to them), in the DFT code, 2 runs (123 atoms): 438 to 820 s each on 32 vCPUs (AMD EPYC).", "search for a cluster's structures at the lone adatom's depth, on the learned potential PET-MAD-S v1.6.0, 2 runs (123 atoms): 159 to 292 s each on 16 vCPUs (AMD EPYC, Intel Xeon).", "search for a cluster's structures at the lone adatom's depth, on the learned potential PET-OMat-S v1.0.0, 2 runs (123 atoms): 108 to 126 s each on 16 vCPUs (Intel Xeon).", "RPBE points that relax a cluster, with the search for lower states, in the DFT code (123 atoms): 1,812 s on 32 vCPUs (Intel Xeon).", "PBEsol points that relax a cluster, with the search for lower states, in the DFT code (123 atoms): 354 s on 32 vCPUs (AMD EPYC).", "r²SCAN+rVV10 single points of a cluster lifted off its slab, with the search for lower states, in the DFT code, 2 runs (3 atoms): 249 to 260 s each on 8 vCPUs (AMD EPYC).", "RPBE points that relax a cluster, with the search for lower states (first steps chosen on PET-OMat-S v1.0.0, corrected to them), in the DFT code (123 atoms): 625 s on 32 vCPUs (Intel Xeon).", "PBEsol points that relax a cluster, with the search for lower states (first steps chosen on PET-OMat-S v1.0.0, corrected to them), in the DFT code (123 atoms): 820 s on 32 vCPUs (Intel Xeon)."]}